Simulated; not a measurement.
{"property": "segregation of a dopant, solute or vacancy to a planar fault", "host": "InP", "host_structure": "zinc-blende", "fault": "intrinsic stacking fault on (1 1 1)", "guest": "Bi on a site of P, neutral", "series": ["Guests on sites of P at the intrinsic stacking fault on (1 1 1) in zinc-blende InP"], "definition": "A segregation energy is that of the cell with the guest at a site, less that with it at the reference, 13.3 Å from the fault's middle. A negative one means that the fault binds the guest. The record is for this charge alone, which needn't be the stable one.", "method": "r²SCAN in VASP 6.6.1, with plane waves and PAW, in a fixed periodic cell of 192 sites, in which the faults lie 27 Å apart and the guest 14.6 Å from its images. The learned potential PET-MAD, which knows no charge, relaxed 20 starts, with the guest or its neighbours pushed off each site. r²SCAN relaxed every atom, from each ideal site, shaken and without symmetry. It took the PAW files P, In and Bi_d, and our own optimiser moved the atoms. Any Bader charges are critic2's, on VASP's grid, and any moments are within the PAW spheres. The plane waves had a cutoff of 350 eV, with Gaussian smearing of 0.01 eV, and energies are taken to zero width. The k-mesh was 2×2×1, shifted off Γ. Each final structure was run with and without spin, unless it had closed shells and a gap of over 0.4 eV, and the lower state kept. HSE06 and PBEsol repeated the main sites as single points on r²SCAN's structures, at 350 and 350 eV. The structures were scaled by 0.998 for PBEsol, which brings the pure host to that functional's own volume. HSE06 began from r²SCAN's spin, at the one k-point (¼, ¼, ¼) and with a coarser grid for the orbitals, and its energies add r²SCAN's change from those to its own mesh and grid. There is no spin–orbit coupling, and no vibration or temperature. Neighbours are listed out to 3.14 Å, or to 1.22 times the nearest one's distance if that is more. The clean fault's and the perfect crystal's values are from smaller cells, with their own meshes and cutoffs.", "known_errors": "No segregation energy has been checked against a measurement. Wider or longer cells moved ten guests' energies by 0.003 eV (3%) on average, and at most by 0.019. A search with about three times the starts, and harder shakes, changed one of 32 cases drawn at random by over 0.01 eV: an interstitial H, by 0.08. None of those guests had a lone pair. Any checks and tests that are quoted were made in another program, our DFT code, on like cells. On 33 cases in semiconductors, the two programs' segregation energies differed on average by 0.005 eV (2%) in r²SCAN and 0.004 (2%) in HSE06, and at most by 0.04 of 1.5 eV.", "segregation_energy_on_the_site_nearest_the_fault's_middle_eV": {"r2SCAN": -0.007, "HSE06": -0.004, "PBEsol": -0.006}, "agreement": "Every method is within 0.01 of zero.", "lowest_site_near_the_fault": {"height_ang": 3.01, "segregation_energy_eV": {"r2SCAN": -0.008, "HSE06": -0.006, "PBEsol": -0.007}}, "sites": [{"height_ang": -0.43, "segregation_energy_eV": {"r2SCAN": -0.007, "HSE06": -0.004, "PBEsol": -0.006}, "r2SCAN": {"without_the_guest": {"stacking": "hexagonal", "neighbours_ang": "3 In at 2.576, 1 In at 2.581"}, "neighbours_ang": "3 In at 2.810, 1 In at 2.815", "move_off_the_site_ang": 0.02, "bader_charge_e": -0.5, "gap_on_a_mesh_that_misses_the_band_edges_eV": 1.73}}, {"height_ang": 3.01, "segregation_energy_eV": {"r2SCAN": -0.008, "HSE06": -0.006, "PBEsol": -0.007}, "r2SCAN": {"without_the_guest": {"stacking": "hexagonal", "neighbours_ang": "3 In at 2.574, 1 In at 2.581"}, "neighbours_ang": "3 In at 2.807, 1 In at 2.818", "move_off_the_site_ang": 0.01, "bader_charge_e": -0.5, "gap_on_a_mesh_that_misses_the_band_edges_eV": 1.74}}, {"height_ang": -3.87, "segregation_energy_eV": {"r2SCAN": 0.0}, "r2SCAN": {"without_the_guest": {"stacking": "cubic", "neighbours_ang": "4 In at 2.576"}, "neighbours_ang": "4 In at 2.809", "move_off_the_site_ang": 0.02, "bader_charge_e": -0.5, "gap_on_a_mesh_that_misses_the_band_edges_eV": 1.74}}, {"height_ang": -10.74, "segregation_energy_eV": {"r2SCAN": 0.0}, "r2SCAN": {"without_the_guest": {"stacking": "cubic", "neighbours_ang": "4 In at 2.575"}, "neighbours_ang": "3 In at 2.807, 1 In at 2.811", "move_off_the_site_ang": 0.0, "bader_charge_e": -0.5, "gap_on_a_mesh_that_misses_the_band_edges_eV": 1.77}}, {"height_ang": 13.31, "role": "the reference", "stands_at_eV": 0.0, "r2SCAN": {"without_the_guest": {"stacking": "cubic", "neighbours_ang": "4 In at 2.575"}, "neighbours_ang": "3 In at 2.807, 1 In at 2.811", "move_off_the_site_ang": 0.0, "bader_charge_e": -0.5, "gap_on_a_mesh_that_misses_the_band_edges_eV": 1.77}}], "change_in_the_fault's_energy_for_each_percent_of_those_sites_mJ_per_m2": {"about": "It's an estimate for dilute guests spread at random, with no segregation. One part sums the energies on the 3 atomic planes of P nearest the fault, and is uncertain by about 0.2, from the reference alone. The other is from the fault's own stress, as each per cent changes the lattice by +0.122%, taken as alike along all axes.", "r2SCAN": 0.3, "its_parts": {"from_the_sites": -0.2, "from_the_lattice": 0.4}}, "relaxation_volume_at_the_reference_from_the_cell's_pressure_r2SCAN_ang3": 19.2, "clean_fault_r2SCAN": {"energy_mJ_per_m2": 17.8, "expansion_along_the_normal_ang": 0.016, "volume_for_each_site_ang3": 26.3}, "perfect_crystal_r2SCAN": {"space_group": "F-43m (216)", "unstrained_cell_to_which_the_indices_refer": {"a_ang": 5.946, "b_ang": 5.946, "c_ang": 5.946, "alpha": 90.0, "beta": 90.0, "gamma": 90.0}, "bulk_modulus_at_fixed_shape_and_sites_GPa": 70, "unstrained_gap_on_its_own_denser_mesh_eV": 0.94}, "structures_r2SCAN": {"about": "The atoms are those nearest the guest, in Å from it, with z along the fault's normal.", "cell_ang": [[12.614, -7.283, 0.0], [0.0, 14.566, 0.0], [0.0, 0.0, 27.482]], "at_a_height_of_-0.43_ang": ["Bi 0.000 0.000 0.000", "In 2.287 1.321 0.956", "In 0.001 -2.642 0.958", "In -2.287 1.323 0.957", "In 0.002 0.003 -2.815", "P -2.132 -3.699 0.016", "P 2.134 -3.698 0.016", "P -4.270 0.005 0.016", "P 4.272 0.005 0.016", "P -2.137 3.699 0.016", "P 2.139 3.699 0.016", "P 0.001 -2.468 -3.494", "In 0.002 0.002 4.279", "P -2.138 1.238 -3.494", "P 2.141 1.238 -3.494", "P 0.001 -2.466 3.519", "P -2.135 1.235 3.519", "P 2.138 1.235 3.519"], "at_the_reference": ["Bi 0.000 0.000 0.000", "In 2.290 -1.321 0.942", "In -2.289 -1.323 0.942", "In 0.002 2.644 0.942", "In 0.002 0.000 -2.811", "P -4.269 -0.001 0.000", "P -2.132 3.699 0.000", "P -2.134 -3.698 0.000", "P 2.136 3.698 0.000", "P 2.138 -3.697 0.000", "P 4.272 -0.001 0.000", "P -2.138 1.234 -3.494", "P 2.141 1.235 -3.493", "P 0.001 -2.471 -3.493", "P -2.136 -1.235 3.500", "P 0.002 2.469 3.500", "P 2.140 -1.235 3.500"]}, "run_times": ["r²SCAN relaxation of the perfect crystal, in VASP (2 atoms): 128 s on 16 vCPUs (AMD EPYC).", "r²SCAN relaxation of a fault, with single points of it and of the perfect crystal, in VASP (16 atoms): 157 s on 32 vCPUs (AMD EPYC).", "a search of a guest's sites and forms on the learned potential PET-MAD (192 atoms): 69 s on 16 vCPUs (Intel Xeon).", "r²SCAN runs of the wide cell without a guest, in VASP, 2 runs (192 atoms): 550 to 2,124 s each on 32 vCPUs (AMD EPYC).", "r²SCAN relaxation and single point of a guest at one site, in VASP, 5 runs (192 atoms): 1,197 to 1,883 s each on 32 vCPUs (AMD EPYC, Intel Xeon).", "HSE06 single points on r²SCAN's structures, in VASP, 3 runs (192 atoms): 3,785 to 4,757 s each on 32 vCPUs (AMD EPYC).", "PBEsol search for the perfect crystal's volume, in VASP (2 atoms): 20 s on 16 vCPUs (AMD EPYC).", "PBEsol single points on r²SCAN's structures, in VASP, 3 runs (192 atoms): 234 to 305 s each on 32 vCPUs (AMD EPYC)."]}